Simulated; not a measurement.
{"property": "segregation of a dopant, solute or vacancy to a planar fault", "host": "Ru", "host_structure": "hcp", "fault": "top of the slip by 1/3[1 -1 0 0] on (0 0 0 1)", "guest": "Ge on a site of Ru", "series": ["Guests on sites of Ru at the top of the slip by 1/3[1 -1 0 0] on (0 0 0 1) in hcp Ru"], "definition": "A segregation energy is that of the cell with the guest at a site, less that with it at the reference, 9.7 Å from the fault's middle. A negative one means that the fault binds the guest. The crystal has slipped by 0.56 of the vector, where its energy is highest, so a negative one lowers the barrier to slip.", "method": "r²SCAN, with plane waves and PAW, in a fixed periodic cell of 120 sites, in which the faults lie 21 Å apart and the guest 9.4 Å from its images. The learned potential PET-MAD, which knows no charge, relaxed 15 starts, with the guest or its neighbours pushed off each site. r²SCAN relaxed every atom, from each ideal site, keeping each start's symmetry, with each atomic plane's centre held sideways. The plane waves faded out smoothly about a cutoff of 450 eV, with Gaussian smearing of 0.2 eV, and energies are taken to zero width. It was relaxed on 4×4×1 k-points, and its energy is on 7×7×2. The DFT code's search for lower electronic states ran on each final structure, on the coarser mesh, and included magnetic ones. PBEsol and RPBE repeated the main sites as single points on r²SCAN's structures, at 360 and 360 eV. The structures were scaled by 0.996 for PBEsol and 1.011 for RPBE, which brings the pure host to that functional's own volume. There is no spin–orbit coupling, and no vibration or temperature. Neighbours are listed out to 3.22 Å, or to 1.22 times the nearest one's distance if that is more.", "known_errors": "These segregation energies haven't been checked against measurements. Wider or longer cells, or denser k-meshes, moved the energies of ten substitutional solutes in nonmagnetic elemental metals by 0.005 eV (5%) on average, and at most by 0.02. Larger cells weren't tried in compounds. A search with three times the starts and no symmetry changed one of 13 cases drawn at random, none of them an interstitial, by over 0.01 eV. That was Ni in TiN, by 0.06, which can leave its site in several directions. A metal's expansion is an estimate, corrected by the finer mesh's stress and a guessed stiffness, and can differ by 0.05 Å from its relaxed structure's.", "doubts": ["Some of these results are doubtful; see the notes after them."], "segregation_energy_on_the_site_nearest_the_fault's_middle_eV": {"r2SCAN": -0.615, "PBEsol": -0.621, "RPBE": -0.576}, "agreement": "The methods agree on the sign. They span 0.045, or 7% of their mean size.", "sites": [{"height_ang": -1.15, "segregation_energy_eV": {"r2SCAN": -0.615, "PBEsol": -0.621, "RPBE": -0.576}, "r2SCAN": {"without_the_guest": {"neighbours_ang": "3 Ru at 2.618, 2 Ru at 2.673, 6 Ru at 2.704, 1 Ru at 3.219", "bader_charge_e": -0.02}, "neighbours_ang": "2 Ru at 2.620, 2 Ru at 2.654, 1 Ru at 2.668, 2 Ru at 2.719, 2 Ru at 2.740, 2 Ru at 2.786", "move_off_the_site_ang": 0.04, "bader_charge_e": 0.14, "segregation_on_the_coarser_mesh_eV": -0.559}}, {"height_ang": -3.25, "segregation_energy_eV": {"r2SCAN": 0.091, "PBEsol": 0.09, "RPBE": 0.083}, "r2SCAN": {"without_the_guest": {"neighbours_ang": "3 Ru at 2.618, 3 Ru at 2.633, 6 Ru at 2.704", "bader_charge_e": 0.02}, "neighbours_ang": "1 Ru at 2.626, 2 Ru at 2.656, 2 Ru at 2.684, 1 Ru at 2.691, 2 Ru at 2.700, 2 Ru at 2.708, 2 Ru at 2.738", "move_off_the_site_ang": 0.04, "bader_charge_e": 0.2, "segregation_on_the_coarser_mesh_eV": 0.097}}, {"height_ang": -5.37, "segregation_energy_eV": {"r2SCAN": 0.053}, "r2SCAN": {"without_the_guest": {"neighbours_ang": "3 Ru at 2.633, 3 Ru at 2.654, 6 Ru at 2.704", "bader_charge_e": 0.0}, "neighbours_ang": "3 Ru at 2.658, 3 Ru at 2.672, 2 Ru at 2.720, 2 Ru at 2.726, 2 Ru at 2.732", "move_off_the_site_ang": 0.03, "bader_charge_e": 0.18, "segregation_on_the_coarser_mesh_eV": 0.083}}, {"height_ang": -7.52, "segregation_energy_eV": {"r2SCAN": -0.059}, "r2SCAN": {"without_the_guest": {"neighbours_ang": "3 Ru at 2.643, 3 Ru at 2.654, 6 Ru at 2.704", "bader_charge_e": -0.01}, "neighbours_ang": "3 Ru at 2.668, 2 Ru at 2.673, 1 Ru at 2.679, 6 Ru at 2.728", "move_off_the_site_ang": 0.0, "bader_charge_e": 0.17, "segregation_on_the_coarser_mesh_eV": -0.037}}, {"height_ang": 9.65, "role": "the reference", "stands_at_eV": 0.0, "r2SCAN": {"without_the_guest": {"neighbours_ang": "3 Ru at 2.636, 3 Ru at 2.643, 6 Ru at 2.704", "bader_charge_e": 0.0}, "neighbours_ang": "3 Ru at 2.663, 3 Ru at 2.670, 4 Ru at 2.721, 2 Ru at 2.725", "move_off_the_site_ang": 0.01, "bader_charge_e": 0.18}}], "change_in_the_fault's_energy_for_each_percent_of_those_sites_mJ_per_m2": {"about": "It's an estimate for dilute guests spread at random, with no segregation. One part sums the energies on the 6 atomic planes of Ru nearest the fault, and is uncertain by about 9.0, from the reference alone. The other is from the fault's own stress, as each per cent changes the lattice by +0.02%, taken as alike along all axes.", "r2SCAN": -23.6, "its_parts": {"from_the_sites": -23.8, "from_the_lattice": 0.2}}, "relaxation_volume_at_the_reference_from_the_cell's_pressure_r2SCAN_ang3": 0.8, "clean_fault_r2SCAN": {"energy_mJ_per_m2": 1026, "expansion_along_the_normal_ang": 0.11, "volume_for_each_site_ang3": 13.57}, "perfect_crystal_r2SCAN": {"space_group": "P6_3/mmc (194)", "unstrained_cell_to_which_the_indices_refer": {"a_ang": 2.704, "b_ang": 2.704, "c_ang": 4.263, "alpha": 90.0, "beta": 90.0, "gamma": 120.0}, "bulk_modulus_at_fixed_shape_and_sites_GPa": 338}, "structures_r2SCAN": {"about": "The atoms are those nearest the guest, in Å from it, with z along the fault's normal.", "cell_ang": [[8.113, -4.684, 0.0], [0.0, 9.368, 0.0], [0.0, 0.874, 21.427]], "at_a_height_of_-1.15_ang": ["Ge 0.000 0.000 0.000", "Ru -1.356 0.071 2.240", "Ru 1.356 0.071 2.240", "Ru -1.349 -0.801 -2.141", "Ru 1.349 -0.801 -2.141", "Ru 0.000 1.552 -2.170", "Ru 1.376 2.345 -0.003", "Ru -1.376 2.345 -0.003", "Ru -1.359 -2.379 0.015", "Ru 1.359 -2.379 0.015", "Ru 2.786 -0.024 -0.043", "Ru -2.786 -0.024 -0.043", "Ru 0.000 -2.296 2.298", "Ru 0.000 2.420 2.274", "Ru 2.696 1.538 -2.130", "Ru -2.696 1.538 -2.130", "Ru 0.000 -3.138 -2.122", "Ru -2.717 -2.270 2.288", "Ru 2.717 -2.270 2.288", "Ru 0.000 -0.018 -4.247", "Ru 2.712 2.419 2.280", "Ru -2.712 2.419 2.280", "Ru 0.000 0.852 4.360", "Ru -1.352 3.880 -2.139", "Ru 0.000 4.653 -0.043", "Ru -2.700 -3.140 -2.138", "Ru 2.700 -3.140 -2.138", "Ru 4.053 2.313 -0.033", "Ru -4.053 2.313 -0.033", "Ru -1.351 -1.486 4.382"], "at_the_reference": ["Ge 0.000 0.000 0.000", "Ru 1.357 0.781 -2.154", "Ru -1.357 0.781 -2.154", "Ru 0.000 -1.569 -2.152", "Ru 1.353 0.779 2.165", "Ru -1.353 0.779 2.165", "Ru 0.000 -1.564 2.165", "Ru 1.350 2.362 0.010", "Ru -1.350 2.362 0.010", "Ru 2.723 -0.015 0.011", "Ru -2.723 -0.015 0.011", "Ru -1.372 -2.354 0.012", "Ru 1.372 -2.354 0.012", "Ru -2.707 -1.564 -2.122", "Ru 2.707 -1.564 -2.122", "Ru 0.000 3.126 -2.124", "Ru 0.000 3.124 2.135", "Ru -2.706 -1.564 2.137", "Ru 2.706 -1.564 2.137", "Ru 0.000 -0.004 -4.252", "Ru 0.000 -0.003 4.254", "Ru -2.705 3.121 -2.123", "Ru 4.056 0.779 -2.125", "Ru -4.056 0.779 -2.125", "Ru -1.352 -3.906 -2.125", "Ru 1.352 -3.906 -2.125", "Ru 2.706 3.121 2.137", "Ru -2.706 3.121 2.137", "Ru 1.352 -3.908 2.139", "Ru 4.055 2.338 0.012"]}, "notes_on_the_results": {"doubts": ["The two farthest sites differ by 0.059 eV, or 10% of the largest energy near the fault, so the reference is that uncertain."]}, "run_times": ["r²SCAN relaxation of the perfect crystal, in the DFT code (2 atoms): 19 s on 8 vCPUs (AMD EPYC).", "r²SCAN single points of the perfect crystal, in the DFT code (10 atoms): 38 s on 8 vCPUs (AMD EPYC).", "r²SCAN relaxations and single points along a slip, in the DFT code, 2 runs (10 atoms): 110 to 1,107 s each on 16 vCPUs (AMD EPYC).", "a search of a guest's sites and forms on the learned potential PET-MAD (120 atoms): 72 s on 16 vCPUs (AMD EPYC).", "r²SCAN runs of the wide cell without a guest, in the DFT code, 2 runs (120 atoms): 221 to 1,197 s each on 16 vCPUs (AMD EPYC).", "r²SCAN relaxation and single point of a guest at one site, in the DFT code, 5 runs (120 atoms): 2,283 to 2,527 s each on 16 vCPUs (AMD EPYC, Intel Xeon).", "PBEsol search for the perfect crystal's volume, in the DFT code (2 atoms): 7 s on 8 vCPUs (AMD EPYC).", "PBEsol single points on r²SCAN's structures, in the DFT code, 3 runs (120 atoms): 839 to 1,020 s each on 16 vCPUs (AMD EPYC).", "RPBE search for the perfect crystal's volume, in the DFT code (2 atoms): 9 s on 8 vCPUs (AMD EPYC).", "RPBE single points on r²SCAN's structures, in the DFT code, 3 runs (120 atoms): 836 to 1,101 s each on 16 vCPUs (AMD EPYC)."]}